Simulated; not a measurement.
{"formula": "CrTiSe3", "space_group": "P2_1/m", "property": "orbital make-up of the electronic states", "method": {"name": "r²SCAN, with Löwdin's projections of the states", "program": "our DFT code", "known_error": "In our tests on 61 crystals, our DFT code and VASP agreed within 0.05 eV on a centre and 1 point on a share nine times in ten, but another choice of orbitals often changes a share by 10 to 60% of itself, and typically moves a centre by 0.1 eV, or by 0.3 for an early metal's d and 0.7 for a metal's p."}, "notes": ["Our DFT code projects the states on free atoms' orbitals, made orthogonal by Löwdin's method, and our own script averages over energy, so counts and shares are approximate.", "A shell's centre is the mean energy of the middle 80% of its filled states, over all its element's atoms, and its marks are the means around their 10% and 90% points. Its count includes its share of the bonds, so a formally empty shell has one too.", "Energies are from the Fermi level, and states are counted down to −17 eV. A shell may have gaps between its marks, so its centre is a mean and needn't be a level. Weight in a distant band can pull a mark far out, and the centre too.", "Densities of states are of both spins, and are converged to about 5%, except beside narrow peaks and in dips. Those at the Fermi level are averaged over about 0.1 eV, so beside a steep edge they take in its tail.", "The rest of the states lies in shells that aren't named, such as most elements' outer s, or in no orbital, as between the atoms. Most metals' empty p shells aren't projected on, so their neighbours' counts and shares take in part of that weight.", "These states are calculated without spin–orbit coupling, which would split Se 4p.", "The remaining notes are on the crystal's structure and ground state.", "r²SCAN can give a metal moments that are too large, or that the real one lacks, and can choose the wrong order."], "caution": "The crystal's structure or ground state is in some doubt; see the notes after the results.", "values": {"filled_shells": {"Cr 3d": {"electrons_per_atom": 4.8, "centre_eV": -2.81, "lower_mark_eV": -5.3, "upper_mark_eV": -1.5}, "Ti 3d": {"electrons_per_atom": 2.7, "centre_eV": -2.63, "lower_mark_eV": -6.7, "upper_mark_eV": -0.3}, "Se 4p": {"electrons_per_atom": 4.6, "centre_eV": -3.63, "lower_mark_eV": -5.5, "upper_mark_eV": -1.8}}, "states_at_the_fermi_level_per_eV_per_atom": 0.2, "mean_states_per_eV_per_atom_in_ranges_from_the_fermi_level": {"−1.5 to 0 eV": 0.27, "−0.3 to 0 eV": 0.29, "0 to 0.3 eV": 0.3, "0 to 1.5 eV": 0.75}, "shares_at_the_fermi_level_percent": {"Ti 3d": 55, "Cr 3d": 20, "Se 4p": 19, "the rest": 5}, "states_at_the_fermi_level_per_eV_per_atom_of_its_element": {"Cr 3d": 0.2, "Ti 3d": 0.55, "Se 4p": 0.063}}, "structure": {"cell": {"a": 6.501, "b": 3.639, "c": 9.076, "beta": 104.04}, "sites": [["Cr", "2e", 0.23, 0.25, 0.4864], ["Ti", "2e", 0.373, 0.25, 0.854], ["Se", "2e", 0.5344, 0.25, 0.3424], ["Se", "2e", 0.7529, 0.25, 0.9973], ["Se", "2e", 0.9861, 0.25, 0.6646]], "relaxed_in": "r²SCAN", "starting_structure": "a guess, made by putting other elements into another crystal's structure, and relaxing or resizing it with learned potentials"}, "ground_state": {"method": "r²SCAN", "program": "our DFT code", "energy_above_hull_meV_per_atom": 3, "magnetic_order": "ferromagnetic"}, "notes_on_the_results": {"notes": ["Within 1.5 eV of the Fermi level the density of states, per eV and atom and averaged over about 0.1 eV, is highest (1.04) at +1.10 eV. Within 1.5 eV of the Fermi level it is lowest (0.073) at −0.75 eV.", "The remaining notes are on the crystal's structure and ground state.", "The ground state's bands, in r²SCAN, touch or overlap only slightly, and that functional can close a real gap."]}, "run_times": {"this_property": ["Our DFT code, r²SCAN single point with density of states (10 atoms, 240 k-points, 1,584-point k-mesh for the density of states, spin-polarised): 88 s on 16 vCPUs (AMD EPYC)."]}}